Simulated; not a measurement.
{"series": "On bare monoclinic HfO₂(-111), MCl₄ converts the oxide: one Hf atom leaves with Cl ligands, and the rest of the reagent stays", "what_changes": "the central atom M", "about": "These values are gathered from the members' own records, and the series may have further members that aren't given here. A pair of members is compared in the methods that have both. The methods disagree on it if two put it in opposite orders, each by more than any stated margin, and it's otherwise too close to tell if one is within that margin. Signs are counted likewise. A percentage is null where the mean size is within the margin. Agreement between methods doesn't show that they're right.", "quantities": [{"quantity": "the energy of the conversion, in eV", "methods_and_checks": ["A model of a step in thermal atomic layer etching. Materials and reagents are varied systematically, so this pair needn't be a known or workable etch. Each value is the energy of its equation's right side less the left, so a large positive one is a very unfavourable step. What isn't in square brackets is a gas. Each gas is the one written molecule, though some would condense or form dimers, as those of Al and Ga do strongly. A conversion counts from the free reagent and the bare surface, so it includes the binding of all that stays. The merely adsorbed reagent may lie far lower, so a negative value doesn't show that the oxide is etched. Plane-wave PAW DFT, with no zero-point terms. Learned potentials proposed the structures, r²SCAN+rVV10 converged them, and any other method is a single point on those. RPBE has no dispersion term, so can put a state that dispersion binds, as it does a large adsorbed molecule, far too high. This sort of step hasn't been checked against measurements on surfaces. With two or more ligands on the atom, one search alone can miss a far lower form. "], "members": [{"member": "Ge", "note": "[surface] + GeCl₄ → [converted surface] + HfCl₄.", "r²SCAN+rVV10": 2.46, "HSE06-D3(BJ)": 2.58, "rev-vdW-DF2": 2.34, "RPBE": 1.94, "ωB97M-V": 2.61}, {"member": "Si", "note": "[surface] + SiCl₄ → [converted surface] + HfCl₄.", "r²SCAN+rVV10": 1.17, "HSE06-D3(BJ)": 1.22, "rev-vdW-DF2": 1.01, "RPBE": 0.53, "ωB97M-V": 1.24}, {"member": "Sn", "note": "[surface] + SnCl₄ → [converted surface] + HfCl₄.", "r²SCAN+rVV10": 1.75, "HSE06-D3(BJ)": 1.96, "rev-vdW-DF2": 1.75, "RPBE": 1.67, "ωB97M-V": 2.02}, {"member": "Ti", "note": "[surface] + TiCl₄ → [converted surface] + HfCl₄.", "r²SCAN+rVV10": 0.73, "HSE06-D3(BJ)": 0.65, "rev-vdW-DF2": 0.67, "RPBE": 0.41, "ωB97M-V": 0.7}, {"member": "Zr", "note": "[surface] + ZrCl₄ → [converted surface] + HfCl₄.", "r²SCAN+rVV10": 0.02, "HSE06-D3(BJ)": -0.05, "rev-vdW-DF2": -0.01, "RPBE": 0.01, "ωB97M-V": -0.03}], "agreement": {"margin": 0.03, "all methods but RPBE": {"on_each_member's_sign": {"agree": 4, "disagree": 0, "too_close_to_tell": 1}, "on_each_pair's_order": {"agree": 10, "disagree": 0}}, "all methods": {"on_each_member's_sign": {"agree": 4, "disagree": 0, "too_close_to_tell": 1}, "on_each_pair's_order": {"agree": 10, "disagree": 0}}, "HSE06-D3(BJ) against r²SCAN+rVV10": {"on_each_member's_sign": {"agree": 4, "disagree": 0, "too_close_to_tell": 1}, "on_each_pair's_order": {"agree": 10, "disagree": 0}, "mean_difference": 0.046, "mean_absolute_difference_as_percent_of_the_mean_size": 8.6, "mean_absolute_difference_in_changes_between_members_as_percent_of_their_mean_size": 13.1}, "rev-vdW-DF2 against r²SCAN+rVV10": {"on_each_member's_sign": {"agree": 4, "disagree": 0, "too_close_to_tell": 1}, "on_each_pair's_order": {"agree": 10, "disagree": 0}, "mean_difference": -0.074, "mean_absolute_difference_as_percent_of_the_mean_size": 6.0, "mean_absolute_difference_in_changes_between_members_as_percent_of_their_mean_size": 6.9}, "ωB97M-V against r²SCAN+rVV10": {"on_each_member's_sign": {"agree": 4, "disagree": 0, "too_close_to_tell": 1}, "on_each_pair's_order": {"agree": 10, "disagree": 0}, "mean_difference": 0.082, "mean_absolute_difference_as_percent_of_the_mean_size": 9.3, "mean_absolute_difference_in_changes_between_members_as_percent_of_their_mean_size": 13.9}, "RPBE against r²SCAN+rVV10": {"on_each_member's_sign": {"agree": 4, "disagree": 0, "too_close_to_tell": 1}, "on_each_pair's_order": {"agree": 10, "disagree": 0}, "mean_difference": -0.314, "mean_absolute_difference_as_percent_of_the_mean_size": 25.6, "mean_absolute_difference_in_changes_between_members_as_percent_of_their_mean_size": 28.8}}}]}